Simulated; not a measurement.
{"material": "amorphous Si₈₂Sc₁₈ oxide", "family": "silicate, aluminate and oxynitride glasses", "design": {"Al": 0, "Mg": 0, "Sr": 0, "La": 0, "Y": 0, "Sc": 18, "Ta": 0, "Ti": 0, "nitrogen": 0}, "nominal_atomic_percent": {"Si": 28.18, "Sc": 6.19, "O": 65.64}, "method": "One small cell of this glass, which a learned potential quenched from the melt. r²SCAN in the DFT code relaxed the atoms without spin, in a cell whose volume the potential had set, and HSE06 was run on the result. A gap lies between a cell's highest filled and lowest empty levels at Γ, so tail and defect states count. The formation energy is from the elements' crystals and O₂ and N₂ molecules, with no correction. The quench is many orders of magnitude faster than any real melt's, and the glass has no hydrogen or pores, so a deposited film may be denser or lighter. This composition may crystallise or unmix when it is really melted.", "check_against_measurements": "None of these values has been checked against measurements.", "atoms_in_the_cell": {"O": 53, "Sc": 6, "Si": 22}, "shows_crystalline_order": false, "formation_energy_ev_per_atom": -3.061, "r2scan_gap_ev": 4.683, "hse06_gap_ev": 6.061, "relaxation": {"converged": true, "steps": 8, "energy_change_ev": -0.085, "largest_force_left_ev_per_angstrom": 0.03}, "structure_from_the_learned_potential": {"cubic_cell_side_angstrom": 10.621, "positions_angstrom": {"O": [[8.449, 8.635, 9.207], [10.59, 0.416, 0.501], [9.999, 10.141, 4.722], [1.145, 8.216, 4.215], [10.227, 5.265, 10.451], [8.978, 4.48, 5.002], [10.247, 9.102, 2.339], [2.004, 10.292, 9.188], [9.195, 2.844, 10.606], [4.57, 6.128, 1.392], [5.316, 8.317, 5.501], [9.138, 7.589, 4.224], [5.095, 4.375, 7.433], [1.585, 3.13, 4.218], [8.124, 7.153, 0.651], [4.619, 9.093, 3.041], [1.557, 6.376, 5.992], [9.977, 6.495, 7.694], [3.447, 8.237, 9.927], [6.207, 6.984, 3.486], [3.509, 6.962, 4.227], [0.814, 8.478, 0.021], [3.815, 1.362, 0.878], [6.737, 6.234, 6.396], [7.462, 0.335, 8.469], [6.977, 2.862, 4.629], [5.034, 10.187, 9.135], [1.02, 1.218, 6.003], [7.232, 4.656, 2.679], [2.75, 5.155, 10.351], [1.589, 7.729, 8.212], [7.851, 9.958, 0.823], [3.328, 2.659, 6.188], [2.02, 10.232, 1.552], [7.199, 5.531, 8.888], [5.761, 2.361, 2.332], [6.034, 8.243, 10.545], [4.861, 3.785, 0.354], [0.35, 3.72, 1.916], [8.313, 2.094, 2.503], [2.941, 4.078, 2.146], [1.331, 5.666, 3.473], [3.0, 0.922, 4.231], [9.68, 10.314, 7.279], [1.122, 3.109, 10.117], [7.587, 3.698, 7.033], [1.486, 4.995, 8.096], [9.109, 1.84, 5.865], [5.291, 1.791, 7.852], [6.233, 1.606, 10.385], [7.483, 8.799, 6.845], [3.18, 3.031, 8.738], [5.326, 7.775, 8.071]], "Sc": [[7.966, 6.051, 4.416], [3.629, 0.085, 2.628], [8.683, 1.164, 0.849], [6.471, 6.239, 1.612], [1.93, 1.064, 10.507], [8.97, 6.319, 9.396]], "Si": [[6.204, 7.8, 6.717], [0.94, 6.423, 7.486], [2.235, 1.966, 5.17], [7.125, 3.032, 3.01], [5.159, 2.279, 0.827], [1.908, 6.807, 4.482], [1.943, 8.693, 9.45], [1.523, 4.144, 2.964], [7.644, 8.595, 0.075], [10.24, 8.731, 3.93], [10.419, 3.78, 0.366], [5.995, 0.843, 8.93], [4.24, 2.976, 7.48], [0.551, 9.635, 1.155], [10.137, 0.581, 5.945], [3.755, 4.841, 0.964], [4.912, 8.597, 9.416], [8.246, 3.191, 5.628], [8.33, 9.692, 7.909], [6.647, 4.92, 7.519], [2.123, 4.147, 9.275], [4.877, 7.837, 3.997]]}}, "structure_relaxed_by_dft": {"cubic_cell_side_angstrom": 10.621, "positions_angstrom": {"O": [[8.44, 8.674, 9.215], [0.032, 0.392, 0.527], [10.006, 10.125, 4.726], [1.169, 8.228, 4.198], [10.196, 5.245, 10.418], [8.943, 4.473, 5.013], [10.249, 9.115, 2.341], [2.013, 10.298, 9.228], [9.211, 2.796, 0.038], [4.567, 6.165, 1.387], [5.322, 8.262, 5.503], [9.17, 7.571, 4.221], [5.091, 4.38, 7.411], [1.539, 3.138, 4.212], [8.089, 7.194, 0.658], [4.614, 9.079, 3.083], [1.536, 6.405, 6.005], [9.977, 6.509, 7.723], [3.462, 8.239, 9.926], [6.195, 6.939, 3.479], [3.501, 6.93, 4.225], [0.85, 8.455, 0.052], [3.822, 1.37, 0.926], [6.768, 6.208, 6.391], [7.411, 0.341, 8.386], [6.935, 2.88, 4.613], [4.993, 10.19, 9.043], [0.988, 1.227, 6.0], [7.269, 4.62, 2.632], [2.75, 5.173, 10.368], [1.591, 7.751, 8.223], [7.838, 10.018, 0.808], [3.27, 2.705, 6.178], [2.069, 10.207, 1.568], [7.199, 5.497, 8.893], [5.886, 2.279, 2.248], [6.022, 8.313, 10.536], [4.867, 3.809, 0.414], [0.347, 3.752, 1.906], [8.441, 2.099, 2.622], [2.937, 4.127, 2.177], [1.29, 5.68, 3.499], [2.98, 0.94, 4.232], [9.664, 10.31, 7.279], [1.135, 3.11, 10.12], [7.567, 3.655, 7.036], [1.49, 5.01, 8.108], [9.07, 1.813, 5.821], [5.251, 1.787, 7.744], [6.148, 1.643, 10.271], [7.492, 8.768, 6.838], [3.202, 3.064, 8.744], [5.339, 7.752, 8.073]], "Sc": [[7.986, 6.044, 4.41], [3.652, 0.077, 2.67], [8.78, 1.147, 0.975], [6.473, 6.198, 1.613], [1.962, 1.063, 10.54], [8.954, 6.335, 9.4]], "Si": [[6.216, 7.769, 6.72], [0.939, 6.438, 7.504], [2.195, 1.981, 5.16], [7.182, 3.0, 3.003], [5.165, 2.275, 0.797], [1.902, 6.81, 4.493], [1.957, 8.693, 9.47], [1.504, 4.169, 2.97], [7.628, 8.644, 0.083], [10.257, 8.722, 3.93], [10.416, 3.775, 0.361], [5.949, 0.851, 8.849], [4.215, 2.998, 7.451], [0.602, 9.612, 1.18], [10.112, 0.575, 5.941], [3.751, 4.872, 0.984], [4.919, 8.61, 9.39], [8.207, 3.169, 5.618], [8.302, 9.692, 7.898], [6.651, 4.898, 7.516], [2.123, 4.162, 9.287], [4.873, 7.799, 4.001]]}}, "run_times": ["a learned potential's quench at 7 K/ps in LAMMPS, 4 melts to a run, 4 runs (399 to 401 atoms): 3,540 to 5,310 s each on 4 vCPUs (AMD EPYC).", "a learned potential's quench of 6 small cells in LAMMPS (79 atoms): 218 s on 4 vCPUs (AMD EPYC).", "r²SCAN relaxation, 6 runs (79 to 81 atoms): 28 to 100 s each on 16 vCPUs (AMD EPYC, Intel Xeon).", "r²SCAN single point, 6 runs (79 to 81 atoms): 6 to 14 s each on 16 vCPUs (AMD EPYC, Intel Xeon).", "HSE06 single point, 6 runs (79 to 81 atoms): 18 to 25 s each on 16 vCPUs (AMD EPYC)."]}